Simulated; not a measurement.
{"series": "Selective deposition: TiCl₄ [titanium tetrachloride] on a layer of each inhibitor on amorphous SiO₂ with 4.1 OH per nm²", "what_changes": "the inhibitor", "about": "These values are gathered from the members' own records, and the series may have further members that aren't given here. A pair of members is compared in the methods that have both. The methods disagree on it if two put it in opposite orders, each by more than any stated margin, and it's otherwise too close to tell if one is within that margin. Signs are counted likewise. A percentage is null where the mean size is within the margin. Agreement between methods doesn't show that they're right.", "quantities": [{"quantity": "the whole precursor's adsorption energy on the full layer, in eV", "methods_and_checks": ["Plane-wave PAW DFT on slabs in the DFT code. Learned potentials proposed the structures, r²SCAN+rVV10 converged them, and any other method is a single point on those. Energies have no zero-point terms. Each member has the fastest of its searched reactions, by transition-state theory at 250 °C and 10 Pa, so the sort can change along the series. A product can fall back until its by-product leaves, or until a further step uses it up, which is assumed to take a second. An H atom that splits off an arriving molecule on a metal is assumed not to return. The layer is one packing in a small periodic cell, on an ideal slab, and a missing molecule repeats in every cell. A real layer has a range of gaps, and boundaries and dirt, and can spread aside to make room. A co-reactant can also change it, as by hydrolysing a silane's remaining ligands. So these numbers don't say whether a real film grows. No barrier in a layer has been checked against a measurement. Forty cases on layers were searched again, from another seed and with twice the effort. In r²SCAN+rVV10, 76 bound states moved by 0.06 eV on average (5% of the binding), and three were lower by 0.2 to 0.9 eV. 126 reactions' tops moved by 0.15 eV (13% of their mean distance from the gas's level): 12 were lower by 0.2 to 1.3 eV, and 14 higher by 0.2 to 1.0. So the fastest rate at 250 °C moved over a hundredfold on 17 of 75 faces. Both searches share their potentials and their rules for sites, and can miss the same path. These are calculated steps on ideal slabs, and no forecast of whether or where a film grows, even where the methods agree. A rule that we built on such steps called 22 of 50 published cases of selective deposition rightly (44%), where always saying “no selectivity” gets 25."], "members": [{"member": "AcOH [acetic acid]", "r²SCAN+rVV10": -0.85, "rev-vdW-DF2": -0.66, "optB88-vdW": -0.88, "HSE06-D3(BJ)": -0.87, "ωB97M-V": -0.87}, {"member": "SiMe₂(NMe₂)₂ [bis(dimethylamino)dimethylsilane]", "r²SCAN+rVV10": -0.68, "rev-vdW-DF2": -0.39, "optB88-vdW": -0.64, "HSE06-D3(BJ)": -0.65}], "agreement": {"margin": 0.1, "all methods": {"on_each_member's_sign": {"agree": 2, "disagree": 0}, "on_each_pair's_order": {"agree": 1, "disagree": 0}}, "rev-vdW-DF2 against r²SCAN+rVV10": {"on_each_member's_sign": {"agree": 2, "disagree": 0}, "on_each_pair's_order": {"agree": 1, "disagree": 0}, "mean_difference": 0.24, "mean_absolute_difference_as_percent_of_the_mean_size": 31.4, "mean_absolute_difference_in_changes_between_members_as_percent_of_their_mean_size": 58.8}, "optB88-vdW against r²SCAN+rVV10": {"on_each_member's_sign": {"agree": 2, "disagree": 0}, "on_each_pair's_order": {"agree": 1, "disagree": 0}, "mean_difference": 0.005, "mean_absolute_difference_as_percent_of_the_mean_size": 4.6, "mean_absolute_difference_in_changes_between_members_as_percent_of_their_mean_size": 41.2}, "HSE06-D3(BJ) against r²SCAN+rVV10": {"on_each_member's_sign": {"agree": 2, "disagree": 0}, "on_each_pair's_order": {"agree": 1, "disagree": 0}, "mean_difference": 0.005, "mean_absolute_difference_as_percent_of_the_mean_size": 3.3, "mean_absolute_difference_in_changes_between_members_as_percent_of_their_mean_size": 29.4}}}, {"quantity": "the energy of the fastest reaction's top on the full layer, from the reactants, in eV", "methods_and_checks": ["Plane-wave PAW DFT on slabs in the DFT code. Learned potentials proposed the structures, r²SCAN+rVV10 converged them, and any other method is a single point on those. Energies have no zero-point terms. Each member has the fastest of its searched reactions, by transition-state theory at 250 °C and 10 Pa, so the sort can change along the series. A product can fall back until its by-product leaves, or until a further step uses it up, which is assumed to take a second. An H atom that splits off an arriving molecule on a metal is assumed not to return. The layer is one packing in a small periodic cell, on an ideal slab, and a missing molecule repeats in every cell. A real layer has a range of gaps, and boundaries and dirt, and can spread aside to make room. A co-reactant can also change it, as by hydrolysing a silane's remaining ligands. So these numbers don't say whether a real film grows. No barrier in a layer has been checked against a measurement. Forty cases on layers were searched again, from another seed and with twice the effort. In r²SCAN+rVV10, 76 bound states moved by 0.06 eV on average (5% of the binding), and three were lower by 0.2 to 0.9 eV. 126 reactions' tops moved by 0.15 eV (13% of their mean distance from the gas's level): 12 were lower by 0.2 to 1.3 eV, and 14 higher by 0.2 to 1.0. So the fastest rate at 250 °C moved over a hundredfold on 17 of 75 faces. Both searches share their potentials and their rules for sites, and can miss the same path. These are calculated steps on ideal slabs, and no forecast of whether or where a film grows, even where the methods agree. A rule that we built on such steps called 22 of 50 published cases of selective deposition rightly (44%), where always saying “no selectivity” gets 25."], "members": [{"member": "AcOH [acetic acid]", "note": "O–H* + TiCl₄ → O–TiCl₃* + HCl.", "r²SCAN+rVV10": 0.54, "rev-vdW-DF2": 0.77, "optB88-vdW": 0.54, "HSE06-D3(BJ)": 0.65, "ωB97M-V": 0.55}, {"member": "SiMe₂(NMe₂)₂ [bis(dimethylamino)dimethylsilane]", "note": "O–H* + TiCl₄ → O–TiCl₃* + HCl.", "r²SCAN+rVV10": -0.11, "rev-vdW-DF2": 0.15, "optB88-vdW": -0.1, "HSE06-D3(BJ)": -0.02}], "agreement": {"margin": 0.1, "all methods": {"on_each_member's_sign": {"agree": 1, "disagree": 1}, "on_each_pair's_order": {"agree": 1, "disagree": 0}}, "rev-vdW-DF2 against r²SCAN+rVV10": {"on_each_member's_sign": {"agree": 1, "disagree": 1}, "on_each_pair's_order": {"agree": 1, "disagree": 0}, "mean_difference": 0.245, "mean_absolute_difference_as_percent_of_the_mean_size": 75.4, "mean_absolute_difference_in_changes_between_members_as_percent_of_their_mean_size": 4.6}, "optB88-vdW against r²SCAN+rVV10": {"on_each_member's_sign": {"agree": 1, "disagree": 0, "too_close_to_tell": 1}, "on_each_pair's_order": {"agree": 1, "disagree": 0}, "mean_difference": 0.005, "mean_absolute_difference_as_percent_of_the_mean_size": 1.5, "mean_absolute_difference_in_changes_between_members_as_percent_of_their_mean_size": 1.5}, "HSE06-D3(BJ) against r²SCAN+rVV10": {"on_each_member's_sign": {"agree": 1, "disagree": 0, "too_close_to_tell": 1}, "on_each_pair's_order": {"agree": 1, "disagree": 0}, "mean_difference": 0.1, "mean_absolute_difference_as_percent_of_the_mean_size": 30.8, "mean_absolute_difference_in_changes_between_members_as_percent_of_their_mean_size": 3.1}}}, {"quantity": "the whole precursor's adsorption energy on the layer with one molecule missing, in eV", "methods_and_checks": ["Plane-wave PAW DFT on slabs in the DFT code. Learned potentials proposed the structures, r²SCAN+rVV10 converged them, and any other method is a single point on those. Energies have no zero-point terms. Each member has the fastest of its searched reactions, by transition-state theory at 250 °C and 10 Pa, so the sort can change along the series. A product can fall back until its by-product leaves, or until a further step uses it up, which is assumed to take a second. An H atom that splits off an arriving molecule on a metal is assumed not to return. The layer is one packing in a small periodic cell, on an ideal slab, and a missing molecule repeats in every cell. A real layer has a range of gaps, and boundaries and dirt, and can spread aside to make room. A co-reactant can also change it, as by hydrolysing a silane's remaining ligands. So these numbers don't say whether a real film grows. No barrier in a layer has been checked against a measurement. Forty cases on layers were searched again, from another seed and with twice the effort. In r²SCAN+rVV10, 76 bound states moved by 0.06 eV on average (5% of the binding), and three were lower by 0.2 to 0.9 eV. 126 reactions' tops moved by 0.15 eV (13% of their mean distance from the gas's level): 12 were lower by 0.2 to 1.3 eV, and 14 higher by 0.2 to 1.0. So the fastest rate at 250 °C moved over a hundredfold on 17 of 75 faces. Both searches share their potentials and their rules for sites, and can miss the same path. These are calculated steps on ideal slabs, and no forecast of whether or where a film grows, even where the methods agree. A rule that we built on such steps called 22 of 50 published cases of selective deposition rightly (44%), where always saying “no selectivity” gets 25."], "members": [{"member": "AcOH [acetic acid]", "r²SCAN+rVV10": -0.86, "rev-vdW-DF2": -0.67, "optB88-vdW": -0.84, "HSE06-D3(BJ)": -0.83, "ωB97M-V": -0.87}, {"member": "SiMe₂(NMe₂)₂ [bis(dimethylamino)dimethylsilane]", "r²SCAN+rVV10": -0.55, "rev-vdW-DF2": -0.27, "optB88-vdW": -0.51, "HSE06-D3(BJ)": -0.58}], "agreement": {"margin": 0.1, "all methods": {"on_each_member's_sign": {"agree": 2, "disagree": 0}, "on_each_pair's_order": {"agree": 1, "disagree": 0}}, "rev-vdW-DF2 against r²SCAN+rVV10": {"on_each_member's_sign": {"agree": 2, "disagree": 0}, "on_each_pair's_order": {"agree": 1, "disagree": 0}, "mean_difference": 0.235, "mean_absolute_difference_as_percent_of_the_mean_size": 33.3, "mean_absolute_difference_in_changes_between_members_as_percent_of_their_mean_size": 29.0}, "optB88-vdW against r²SCAN+rVV10": {"on_each_member's_sign": {"agree": 2, "disagree": 0}, "on_each_pair's_order": {"agree": 1, "disagree": 0}, "mean_difference": 0.03, "mean_absolute_difference_as_percent_of_the_mean_size": 4.3, "mean_absolute_difference_in_changes_between_members_as_percent_of_their_mean_size": 6.5}, "HSE06-D3(BJ) against r²SCAN+rVV10": {"on_each_member's_sign": {"agree": 2, "disagree": 0}, "on_each_pair's_order": {"agree": 1, "disagree": 0}, "mean_difference": 0.0, "mean_absolute_difference_as_percent_of_the_mean_size": 4.3, "mean_absolute_difference_in_changes_between_members_as_percent_of_their_mean_size": 19.4}}}, {"quantity": "the energy of the fastest reaction's top on the layer with one molecule missing, from the reactants, in eV", "methods_and_checks": ["Plane-wave PAW DFT on slabs in the DFT code. Learned potentials proposed the structures, r²SCAN+rVV10 converged them, and any other method is a single point on those. Energies have no zero-point terms. Each member has the fastest of its searched reactions, by transition-state theory at 250 °C and 10 Pa, so the sort can change along the series. A product can fall back until its by-product leaves, or until a further step uses it up, which is assumed to take a second. An H atom that splits off an arriving molecule on a metal is assumed not to return. The layer is one packing in a small periodic cell, on an ideal slab, and a missing molecule repeats in every cell. A real layer has a range of gaps, and boundaries and dirt, and can spread aside to make room. A co-reactant can also change it, as by hydrolysing a silane's remaining ligands. So these numbers don't say whether a real film grows. No barrier in a layer has been checked against a measurement. Forty cases on layers were searched again, from another seed and with twice the effort. In r²SCAN+rVV10, 76 bound states moved by 0.06 eV on average (5% of the binding), and three were lower by 0.2 to 0.9 eV. 126 reactions' tops moved by 0.15 eV (13% of their mean distance from the gas's level): 12 were lower by 0.2 to 1.3 eV, and 14 higher by 0.2 to 1.0. So the fastest rate at 250 °C moved over a hundredfold on 17 of 75 faces. Both searches share their potentials and their rules for sites, and can miss the same path. These are calculated steps on ideal slabs, and no forecast of whether or where a film grows, even where the methods agree. A rule that we built on such steps called 22 of 50 published cases of selective deposition rightly (44%), where always saying “no selectivity” gets 25."], "members": [{"member": "AcOH [acetic acid]", "note": "O–H* + TiCl₄ → O–TiCl₃* + HCl.", "r²SCAN+rVV10": 0.1, "rev-vdW-DF2": 0.24, "optB88-vdW": 0.01, "HSE06-D3(BJ)": 0.07, "ωB97M-V": 0.18}, {"member": "SiMe₂(NMe₂)₂ [bis(dimethylamino)dimethylsilane]", "note": "O–H* + TiCl₄ → O–TiCl₃* + HCl.", "r²SCAN+rVV10": -0.03, "rev-vdW-DF2": 0.2, "optB88-vdW": -0.03, "HSE06-D3(BJ)": -0.01}], "agreement": {"margin": 0.1, "all methods": {"on_each_member's_sign": {"agree": 0, "disagree": 0, "too_close_to_tell": 2}, "on_each_pair's_order": {"agree": 0, "disagree": 0, "too_close_to_tell": 1}}, "rev-vdW-DF2 against r²SCAN+rVV10": {"on_each_member's_sign": {"agree": 0, "disagree": 0, "too_close_to_tell": 2}, "on_each_pair's_order": {"agree": 0, "disagree": 0, "too_close_to_tell": 1}, "mean_difference": 0.185, "mean_absolute_difference_as_percent_of_the_mean_size": null, "mean_absolute_difference_in_changes_between_members_as_percent_of_their_mean_size": 69.2}, "optB88-vdW against r²SCAN+rVV10": {"on_each_member's_sign": {"agree": 0, "disagree": 0, "too_close_to_tell": 2}, "on_each_pair's_order": {"agree": 0, "disagree": 0, "too_close_to_tell": 1}, "mean_difference": -0.045, "mean_absolute_difference_as_percent_of_the_mean_size": null, "mean_absolute_difference_in_changes_between_members_as_percent_of_their_mean_size": 69.2}, "HSE06-D3(BJ) against r²SCAN+rVV10": {"on_each_member's_sign": {"agree": 0, "disagree": 0, "too_close_to_tell": 2}, "on_each_pair's_order": {"agree": 0, "disagree": 0, "too_close_to_tell": 1}, "mean_difference": -0.005, "mean_absolute_difference_as_percent_of_the_mean_size": null, "mean_absolute_difference_in_changes_between_members_as_percent_of_their_mean_size": 38.5}}}]}